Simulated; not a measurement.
{"formula": "SnSb3Te6", "space_group": "Cm", "property": "plasma frequency and Fermi velocity", "method": {"name": "r²SCAN+rVV10", "program": "The DFT code and BoltzTraP2 26.3.1", "known_error": "In our tests on 28 metals, its plasma frequencies missed the measured ones by 13% in the median and were mostly too high, most of all in the magnets Fe and FeSn, at 1.7 and 2.6 times the measured."}, "notes": ["BoltzTraP2 interpolated the bands from 1497 irreducible k-points. The sums over the Fermi surface are at 300 K, without spin–orbit coupling. The plasma frequency is Drude's, unscreened. All electrons are taken to have one mean free path λ, which isn't calculated. Correlations that make electrons heavier are left out."], "structure": {"cell": {"a": 20.905, "b": 4.237, "c": 7.389, "beta": 96.75}, "sites": [["Sn", "2a", 0, 0, 0], ["Sb", "2a", 0.1904, 0, 0.3994], ["Sb", "2a", 0.4974, 0, 0.5018], ["Sb", "2a", 0.6919, 0, 0.8983], ["Te", "2a", 0.0963, 0, 0.6983], ["Te", "2a", 0.2743, 0, 0.0924], ["Te", "2a", 0.418, 0, 0.806], ["Te", "2a", 0.5964, 0, 0.2003], ["Te", "2a", 0.7742, 0, 0.5943], ["Te", "2a", 0.9169, 0, 0.3064]], "relaxed_in": "r²SCAN+rVV10", "starting_structure": "a guess, made by putting other elements into another crystal's structure, and relaxing or resizing it with learned potentials"}, "values": {"plasma_frequency_eV": 1.9, "rms_fermi_velocity_1e5_m_per_s": 3.84, "resistivity_times_mean_free_path_1e-16_ohm_m2": 56.0, "lowest_plasma_frequency_eV": 1.67, "highest_plasma_frequency_eV": 2.1, "resistivity_times_mean_free_path_along_best_axis_1e-16_ohm_m2": 46.0, "resistivity_times_mean_free_path_along_worst_axis_1e-16_ohm_m2": 70.9}, "ground_state": {"method": "r²SCAN+rVV10", "program": "dft", "energy_above_hull_meV_per_atom": 3, "magnetic_order": "none"}, "notes_on_the_results": {"notes": ["The plasma frequency is 2.10 eV along b, 1.90 along c and 1.67 normal to the bc plane, with a root mean square of 1.90. On their own k-mesh, these sums have 0.30 states per eV and atom at the Fermi level.", "The resistivity times λ is 46.0 × 10⁻¹⁶ Ω m² along b, 56.4 at 3° from c and 70.9 at 3° from the normal to the bc plane, with a harmonic mean of 56.0."]}, "run_times": {"this_property": ["r²SCAN+rVV10 single point with band energies, 7 runs (10 atoms, 144 k-points): from 24 s (bands at 82 k-points) to 1.8 min (bands at 1,497 k-points) on 16 vCPUs (AMD EPYC), summing to 6.1 min.", "BoltzTraP2, band interpolation and Boltzmann transport, 4 runs (10 atoms): from 3 s (3 bands, 82 irreducible k-points) to 12 s (4 bands, 1,497 irreducible k-points) on 4 vCPUs (AMD EPYC), summing to 21 s.", "Together these used 98 vCPU-minutes."]}}